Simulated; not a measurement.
{"formula": "Fr2SiS4", "space_group": "C2/m", "property": "effective masses", "method": {"name": "r²SCAN+rVV10 without spin–orbit coupling or phonons, as the bare bands' conductivity masses, averaged over each edge's carriers at 300 K", "program": "The DFT code and BoltzTraP2 26.3.1", "known_error": "In our tests against HSE06 with spin–orbit coupling, r²SCAN's mean masses were 8% off for the electrons of 12 semiconductors and 13% off for the holes of nine, which were mostly too light."}, "notes": ["A carrier's mass is the harmonic mean over directions.", "The distance to the next band is the least at one k-point, among the states within 0.1 eV of the edge.", "Spin–orbit coupling on its heavy atoms can change the masses markedly.", "Coordinates of k are in the reciprocal axes of the conventional cell.", "The remaining notes are on the crystal's structure and ground state.", "Nearly all the compounds of Fr from which the hull is built are copies of like elements' compounds, so a missing competing phase is likelier than usual.", "The gap in r²SCAN+rVV10 is typically 20 to 30% too narrow, by our tests."], "structure": {"cell": {"a": 14.729, "b": 7.385, "c": 9.85, "beta": 122.51}, "sites": [["Fr", "4i", 0.0818, 0, 0.3485], ["Fr", "4i", 0.3363, 0, 0.2187], ["Si", "4i", 0.3472, 0, 0.8049], ["S", "4i", 0.1959, 0, 0.7716], ["S", "4i", 0.3741, 0, 0.6207], ["S", "8j", 0.0808, 0.2657, 0.0339]], "relaxed_in": "r²SCAN+rVV10", "starting_structure": "a guess, made by putting other elements into another crystal's structure, with its cell estimated from like compounds, by learned potentials and a fit to DFT's volumes"}, "values": {"electron_mass_mₑ": 2.2, "electron_masses_by_direction_mₑ": {"along b": 1.5, "at 8° from the normal to the bc plane": 1.8, "at 8° from c": 6.5}, "electron_density_of_states_mass_mₑ": 3.0, "effective_density_of_conduction_states_at_300_K_per_cm3": 1.3e+20, "conduction_bottom_at": "near k = (0.71, 0, −0.26)", "distance_to_the_next_conduction_band_eV": 0.15, "hole_mass_mₑ": 1.7, "hole_masses_by_direction_mₑ": {"along b": 0.69, "at 2° from a": 3.5, "at 2° from the normal to the ab plane": 20}, "hole_density_of_states_mass_mₑ": 3.4, "effective_density_of_valence_states_at_300_K_per_cm3": 1.6e+20, "valence_top_at": "zone-boundary point k = (1, 0, −0.5)", "distance_to_the_next_valence_band_eV": 0.0}, "ground_state": {"method": "r²SCAN+rVV10", "program": "dft", "energy_above_hull_meV_per_atom": 0, "magnetic_order": "none"}, "notes_on_the_results": {"notes": ["The conduction band comes within 0.02 eV of its bottom at the zone-boundary point k = (1, 0, −0.5) too."]}, "run_times": {"this_property": ["r²SCAN+rVV10 single point with band energies, 5 runs (14 atoms, 3×3×3 k-mesh): from 26 s (bands at 37 k-points) to 80 s (bands at 320 k-points) on 16 vCPUs (Intel Xeon), summing to 5.1 min.", "r²SCAN+rVV10 single point with band energies (14 atoms, 3×3×3 k-mesh, bands at 1 k-point): 56 s on 4 vCPUs (Intel Xeon).", "BoltzTraP2, band interpolation and Boltzmann transport (14 atoms, 8 bands, 523 irreducible k-points): 4 s on 4 vCPUs (AMD EPYC).", "Together these used 86 vCPU-minutes."]}}